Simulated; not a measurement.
{"material": "F-43m InSb(110) on F-43m CdTe(110)", "family": "junctions of semiconductors and insulators", "design": {"substrate": "CdTe", "film": "InSb", "fit": 1}, "method": "One abrupt interface between two stoichiometric slabs in vacuum, at 0 K, with the film strained to the substrate. Indices are on the axes of each space group's standard setting. Each crystal was relaxed beforehand in r²SCAN+rVV10 in VASP. The learned potential PET-MAD ranked its faces and endings, and with D3 chose the arrangement, and but for magnetic metals and some other magnets set the film's thinning and inner displacements and each slab's far face, which DFT holds as they are. r²SCAN+rVV10 in our DFT code (PAW, 480 eV, dipole correction) relaxed up to 6 Å on each side of the interface, and the same atoms of each slab alone, for up to three pairs of endings. The values are those of the pair with the highest work of separation less the cost of its two cuts, which is the potential's less what the bare slabs gain in DFT. Band edges are those of the unstrained bulk crystals in HSE06, plus any spin–orbit shift from r²SCAN in VASP, lined up by the atoms' potentials in each slab's middle, and followed to the interface along any field there.", "check_against_measurements": {"summary": "The valence offsets were compared with published measurements on 103 pairs, whatever face was measured, and the conduction offsets on 40, many of them derived from measured gaps. They were 0.91 and 0.93 eV off (root mean square). Half of the valence offsets were within 0.38 eV, but 19 missed by over 1 eV, and the worst by 3.9 eV. Sorted afterwards, those with a face that is said to be made neutral by a partly filled plane, or with a warning of a field, did no better than predicting no change, and those with a gap of over 6 eV were about 1.2 eV off. The work and the dipole are unchecked. About a fifth of the library was added after this comparison: most of its magnets, ordered alloys and semimetals, every crystal of over 24 atoms, and those with Pr, Nd or a noble gas.", "properties": {"valence offset": {"bar": "missed, with a mean error in a change of 0.92 eV, against a bar of 0.35 and 1.76 for predicting no change", "least_change_taken_as_resolved": "0.95 eV"}, "conduction offset": {"bar": "missed, with a mean error in a change of 0.70 eV, against a bar of 0.35 and 1.42 for predicting no change", "least_change_taken_as_resolved": "0.95 eV"}}}, "known_limit": "Our DFT code often warns that a k-mesh, which is shifted off Γ, lacks the crystal's symmetry. For 107 bulk crystals with that warning, the HSE06 gaps were within 0.1 eV of VASP's. Its effect on the slabs is untested.", "warnings": ["Nothing tests how far the two crystals would react in time, or whether this interface could be grown. Other faces, endings or oxygen contents can give very different values."], "caution": "Some of these results are doubtful; see the notes after them.", "substrate": {"formula": "CdTe", "space_group": "F-43m", "lattice_lengths_A": [6.527, 6.527, 6.527], "face": "(110)", "cells_in_the_ending": 1, "outer_planes_before_relaxing": "CdTe, CdTe at 2.3 Å", "on_the_relaxed_bare_face": "each element's outermost atom lies at a depth of 0.0 Å for Te and 0.8 Å for Cd", "hse06_gap_eV": 1.29, "r2scan_rvv10_gap_without_spin_orbit_coupling_eV": 1.17, "spin_orbit_coupling_included": true, "bare_ionisation_energy_eV": 5.45, "bare_electron_affinity_eV": 4.16}, "film": {"formula": "InSb", "space_group": "F-43m", "lattice_lengths_A": [6.528, 6.528, 6.528], "face": "(110)", "cells_in_the_ending": 1, "outer_planes_before_relaxing": "InSb, InSb at 2.3 Å", "on_the_relaxed_bare_face": "each element's outermost atom lies at a depth of 0.0 Å for Sb and 0.8 Å for In", "note": "The lattice lengths are the unstrained crystal's, and the bare levels the strained film's.", "hse06_gap_eV": 0.09, "r2scan_rvv10_gap_without_spin_orbit_coupling_eV": 0.09, "spin_orbit_coupling_included": true, "bare_ionisation_energy_eV": 4.59, "bare_electron_affinity_eV": 4.51}, "fit": "1 cell of InSb(110) on 1 of CdTe(110), with [1-10] along [1-10], in 30.1 Å² and 40 atoms; the film is strained by +0.0% and +0.0% in the plane and +0.0% along its normal", "values": {"valence_offset_eV": 0.74, "conduction_offset_eV": -0.47, "work_of_separation_J_per_m2": 0.89, "shortest_distance_across_A": 2.78, "interface_dipole_eV": -0.12, "alignment": "straddling (type I), with the lower conduction edge in InSb and the higher valence edge in InSb"}, "standard_errors": {}, "definitions": {"valence_offset_eV": "The film's valence edge less the substrate's.", "conduction_offset_eV": "The film's conduction edge less the substrate's.", "work_of_separation_J_per_m2": "The energy to part the interface into two relaxed slabs, with the film still strained.", "shortest_distance_across_A": "The shortest distance between an atom of the substrate and one of the film.", "interface_dipole_eV": "How far joining raises the film's levels against the substrate's, from where a common vacuum level puts them."}, "search": ["the learned potential PET-MAD, with D3's dispersion, relaxed 32 placings, and has a work of separation of 0.92 J/m² for this one", "CdTe ends, before relaxing and in one cell of its face, in CdTe, CdTe at 2.3 Å", "InSb ends, before relaxing and in one cell of its face, in InSb, InSb at 2.3 Å"], "other_endings": [], "bonding": "shortest distance across 2.78 Å (Sb–Cd, the film's atom first); contacts within 1.17 times their covalent radii and 0.7 Å of both atoms' shortest: Sb–Cd 3.3 per nm² at 2.78 Å, In–Te 3.3 per nm² at 2.86 Å", "structure": {"cell_A": [[4.615, 0.0, 0.0], [0.0, 6.527, 0.0], [0.0, 0.0, 57.6]], "symbols": "Cd Te Cd Te Cd Te Cd Te Cd Te Cd Te Cd Te Cd Te Cd Te Cd Te In Sb In Sb In Sb In Sb In Sb In Sb In Sb In Sb In Sb In Sb", "substrate_atoms": 20, "positions_from_the_learned_potential_A": [[2.3, 3.73, 7.48], [4.61, 5.04, 6.67], [4.61, 6.46, 9.09], [2.3, 1.58, 9.22], [2.31, 3.26, 11.48], [0.0, 4.9, 11.48], [0.0, 6.53, 13.79], [2.31, 1.63, 13.79], [2.31, 3.26, 16.09], [0.0, 4.9, 16.09], [0.0, 0.0, 18.4], [2.31, 1.63, 18.4], [2.31, 3.26, 20.71], [0.0, 4.9, 20.71], [0.0, 0.0, 23.02], [2.31, 1.63, 23.02], [2.31, 3.28, 25.31], [0.0, 4.9, 25.32], [4.61, 6.45, 27.69], [2.3, 1.6, 27.6], [4.59, 0.29, 50.11], [2.28, 1.65, 50.93], [2.29, 3.02, 48.43], [4.59, 4.66, 48.34], [4.59, 6.34, 46.06], [2.28, 1.45, 46.06], [2.28, 3.08, 43.75], [4.59, 4.71, 43.75], [4.59, 6.34, 41.44], [2.28, 1.45, 41.44], [2.28, 3.08, 39.13], [4.59, 4.71, 39.13], [4.59, 6.34, 36.83], [2.28, 1.45, 36.83], [2.28, 3.08, 34.52], [4.59, 4.71, 34.52], [4.59, 6.33, 32.21], [2.29, 1.43, 32.22], [2.29, 3.16, 29.99], [4.6, 4.76, 29.89]], "relaxed_positions_A": [[2.3, 3.73, 7.48], [4.61, 5.04, 6.67], [4.61, 6.46, 9.09], [2.3, 1.58, 9.22], [2.31, 3.26, 11.48], [0.0, 4.9, 11.48], [0.0, 6.53, 13.79], [2.31, 1.63, 13.79], [2.31, 3.26, 16.09], [0.0, 4.9, 16.09], [0.0, 0.0, 18.4], [2.31, 1.63, 18.4], [2.31, 3.26, 20.71], [0.0, 4.9, 20.71], [0.0, 0.0, 23.02], [2.31, 1.63, 23.02], [2.31, 3.28, 25.31], [0.0, 4.9, 25.32], [4.61, 6.45, 27.69], [2.3, 1.6, 27.6], [4.59, 0.29, 50.11], [2.28, 1.65, 50.93], [2.29, 3.02, 48.43], [4.59, 4.66, 48.34], [4.59, 6.34, 46.06], [2.28, 1.45, 46.06], [2.28, 3.08, 43.75], [4.59, 4.71, 43.75], [4.59, 6.34, 41.44], [2.28, 1.45, 41.44], [2.28, 3.08, 39.13], [4.59, 4.71, 39.13], [4.59, 6.34, 36.83], [2.28, 1.45, 36.83], [2.28, 3.08, 34.52], [4.59, 4.71, 34.52], [4.59, 6.33, 32.21], [2.29, 1.43, 32.22], [2.29, 3.16, 29.99], [4.6, 4.76, 29.89]], "largest_force_eV_per_A": 0.056}, "notes_on_the_results": {"warnings": ["r²SCAN inverts InSb's bands, at least with spin–orbit coupling, so its shifts are those of its p and s levels at Γ, which were told apart once beforehand. Its edges are less sure for that."]}, "run_times": ["structure search with the learned potential PET-MAD and D3 (40 atoms): 75 s on 16 vCPUs (Intel Xeon).", "r²SCAN+rVV10 potentials and edges of a bulk crystal in our DFT code, 2 runs (2 atoms): 4 to 5 s each on 16 vCPUs (AMD EPYC).", "HSE06 band edges of a bulk crystal in our DFT code, 2 runs (2 atoms): 6 to 9 s each on 16 vCPUs (AMD EPYC).", "r²SCAN+rVV10 relaxation of a slab in our DFT code, 3 runs (20 to 40 atoms): 25 to 40 s each on 16 vCPUs (AMD EPYC).", "r²SCAN+rVV10 single point of a slab in our DFT code, 3 runs (20 to 40 atoms): 13 to 87 s each on 16 vCPUs (AMD EPYC, Intel Xeon)."]}